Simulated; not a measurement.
{"formula": "MgInCr4Se8", "space_group": "F-43m", "property": "magnetic ground state among collinear orders", "method": {"name": "r²SCAN", "program": "dft", "known_error": "On metals of V to Ni other than oxides and halides in our tests, it told rightly whether a magnet has a net moment or is an antiferromagnet in 82 of 96, made strong magnets' net moments 14% too large on average, and gave moments to 13 of 22 that have no magnetic order. Its competing phases and elements may have used one too. Put on one zero, their energies agreed within 0.13 meV per atom in nine of ten, but about one magnetic run in fifty ended in another state."}, "notes": ["The moments are spins alone, and a site's is that within a sphere whose radius is about 0.4 of its atom's shortest bond.", "A label such as Se1 counts that element's sites, in the structure's order.", "The polarisation is averaged over about 0.1 eV.", "Moments that are too large can reverse the polarisation's sign, as they do in iron.", "In our tests r²SCAN made most magnetic metals' net moments too large, a few by over half. A weak moment can be several times too large, and even a large one may not be real.", "Without a U, r²SCAN can turn an insulating sulfide or selenide with moments into a metal, as r²SCAN did GaV₄S₈ in our tests, though most such metals had no gap in HSE06 either."], "caution": "Some of these results are doubtful; see the notes after them.", "values": {"magnetic_order": "ferromagnetic", "kind_of_order_is_decided_in_this_method": true, "net_moment_μB_per_formula_unit": 12.78, "magnetisation_T": 0.47, "site_moments_μB": {"Cr": 3.1, "Se1": -0.1, "Se2": -0.11}, "spin_polarisation_at_fermi_level_percent": 91, "list_of_orders": [{"order": "parallel spins", "energy_meV_per_magnetic_atom": 0}, {"order": "spins opposed in half of the Cr–Cr pairs at 3.74 Å, none at 3.91 Å and half at 6.63 Å", "energy_meV_per_magnetic_atom": 21}, {"order": "spins opposed in 2/3 of the Cr–Cr pairs at 3.74 Å, none at 3.91 Å and 2/3 at 6.63 Å", "energy_meV_per_magnetic_atom": 27}, {"order": "spins opposed in none of the Cr–Cr pairs at 3.74 Å, 2/3 at 3.91 Å and 2/3 at 6.63 Å", "energy_meV_per_magnetic_atom": 55}]}, "structure": {"cell": {"a": 10.819}, "sites": [["Mg", "4a", 0, 0, 0], ["In", "4c", 0.25, 0.25, 0.25], ["Cr", "16e", 0.6277, 0.6277, 0.6277], ["Se", "16e", 0.3897, 0.3897, 0.3897], ["Se", "16e", 0.8633, 0.8633, 0.8633]], "relaxed_in": "r²SCAN", "starting_structure": "a guess, made by putting other elements into another crystal's structure, and relaxing or resizing it with learned potentials"}, "ground_state": {"method": "r²SCAN", "program": "dft", "energy_above_hull_meV_per_atom": 12}, "notes_on_the_results": {"notes": ["By their coarse meshes of k-points, the list's energies can be several meV off.", "This is the lowest state found from six collinear starts. The list's distances and energies, per Cr, are from rougher runs with fewer k-points, on the structure relaxed from parallel spins. With the two compared states relaxed and with the full k-points, the best other state lies 18.8 meV per Cr higher. The list leaves out further states, from +63 up.", "The ground state's Fermi level lies about 0.8 eV above a gap of about 0.6 eV, with 1 electron between them for every 14 atoms."]}}